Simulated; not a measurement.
{"series": "the In 3d line of In that is bonded to three O and two As at an interface, from that of the InAs there, by the stack", "what_changes": "the stack, and the atom's own place and strain", "about": "These values are gathered from the members' own records, and the series may have further members that aren't given here. A pair of members is compared in the methods that have both. The methods disagree on it if two put it in opposite orders, each by more than any stated margin, and it's otherwise too close to tell if one is within that margin. Signs are counted likewise. A percentage is null where the mean size is within the margin. Agreement between methods doesn't show that they're right.", "quantities": [{"quantity": "its shift, in eV", "methods_and_checks": ["XPS binding energies by ΔSCF in VASP 6.6.1, with plane waves to 420 eV and PAW potentials, in the screened hybrid HSE06, the meta-GGA r²SCAN and the GGA PBEsol, each self-consistent. A binding energy is the total energy with one core electron taken from one atom, less the ground state's, with the atoms held. The valence electrons relax about the hole. The hole is spherical and has no spin, and the other core electrons are frozen, so there are no multiplets, spin–orbit splittings, satellites or widths. The structures were relaxed beforehand in our DFT code's HSE06. The runs have the one k-point (¼, ¼, ¼). The electron leaves the cell, and the hole's periodic images are removed by this study's own solution of Komsa and Pasquarello's model, with the layers' calculated optical permittivities. That leaves a lone hole at its nearest interface, with the thick layer on each side going on for ever, and with any layer of under 8.5 Å between them as it is. No layer has free carriers. Each binding energy is calculated as a difference from the same line in a gas. A shift uses no measured value. The valence edge of InAs is its bulk's, at the layer's middle in the clean stack, in each functional's own bands, and a crystal's includes spin–orbit coupling. Its distance from this cell's last filled level is our DFT code's, with r²SCAN's for PBEsol. A measurement from the Fermi level is higher by that level's height over the edge. Against measurements, this study's HSE06 values (r²SCAN's at metals) were off on average by 0.32 eV (28.4%) in 55 shifts of atoms at interfaces or defects (with the right sign in 50 of the 51 of 0.3 eV or more), 0.33 eV (12.1%) in 16 shifts between layers (with the right sign in 16 of the 16 of 0.3 eV or more) and 0.42 eV (42% of a typical shift of 1 eV) in 38 lines counted from another element's or from a metal's Fermi level. Our marks are 25% with nine right signs in ten for each of the first two groups, and 0.5 eV for the third. By those, the first misses. Without GeO₂'s values, whose miss led us to change Ge's PAW file, the first group was 0.29 eV (26.6%) off, and the first misses. 49 more measured values have no calculated one. A measured peak's assignment to a bonding is itself often inferred, and some were measured on another shell, as Ga's and Ge's 3d. Of the shifts in the first two groups, In's 2 were 0.20 eV (41%) off, too small. As a test of the frozen core, HSE06's shifts between gas molecules were set against all-electron ΔSCF in PySCF: In 3d was, in one shift, within 0.01 eV (1%). Each value is one atom's, in one small model, and atoms of one bonding differ by a few tenths of an eV in a glass. The core is frozen but for the hole."], "members": [{"member": "In1 in a stack of Al₂O₃ on In-terminated InAs(001), at interface 2", "HSE06": 0.43, "r²SCAN": 0.39, "PBEsol": 0.28}, {"member": "In7 in a stack of HfO₂ on In-terminated InAs(001), 0.3 Å into the InAs from interface 2", "HSE06": 0.06, "r²SCAN": 0.05, "PBEsol": -0.03}], "agreement": {"margin": 0.1, "all methods": {"on_each_member's_sign": {"agree": 1, "disagree": 0, "too_close_to_tell": 1}, "on_each_pair's_order": {"agree": 1, "disagree": 0}}, "r²SCAN against HSE06": {"on_each_member's_sign": {"agree": 1, "disagree": 0, "too_close_to_tell": 1}, "on_each_pair's_order": {"agree": 1, "disagree": 0}, "mean_difference": -0.025, "mean_absolute_difference_as_percent_of_the_mean_size": 10.2, "mean_absolute_difference_in_changes_between_members_as_percent_of_their_mean_size": 8.1}, "PBEsol against HSE06": {"on_each_member's_sign": {"agree": 1, "disagree": 0, "too_close_to_tell": 1}, "on_each_pair's_order": {"agree": 1, "disagree": 0}, "mean_difference": -0.12, "mean_absolute_difference_as_percent_of_the_mean_size": 49.0, "mean_absolute_difference_in_changes_between_members_as_percent_of_their_mean_size": 16.2}}}]}